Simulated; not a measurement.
{"material": "C2/m Ca₃V₂O₈(100) on I4/mmm K₂HgO₂(110)", "family": "junctions of semiconductors and insulators", "design": {"substrate": "K2HgO2", "film": "Ca3V2O8", "fit": 1}, "method": "One abrupt interface between two stoichiometric slabs in vacuum, at 0 K, with the film strained to the substrate. Indices are on the axes of each space group's standard setting. Each crystal was relaxed beforehand in r²SCAN+rVV10 in VASP. The learned potential PET-MAD ranked its faces and endings, and with D3 chose the arrangement, and but for magnetic metals and some other magnets set the film's thinning and inner displacements and each slab's far face, which DFT holds as they are. r²SCAN+rVV10 in our DFT code (PAW, 480 eV, dipole correction) relaxed up to 6 Å on each side of the interface, and the same atoms of each slab alone, for up to three pairs of endings. The values are those of the pair with the highest work of separation less the cost of its two cuts, which is the potential's less what the bare slabs gain in DFT. Band edges are those of the unstrained bulk crystals in HSE06, plus any spin–orbit shift from r²SCAN in VASP, lined up by the atoms' potentials in each slab's middle, and followed to the interface along any field there.", "check_against_measurements": {"summary": "The valence offsets were compared with published measurements on 103 pairs, whatever face was measured, and the conduction offsets on 40, many of them derived from measured gaps. They were 0.91 and 0.93 eV off (root mean square). Half of the valence offsets were within 0.38 eV, but 19 missed by over 1 eV, and the worst by 3.9 eV. Sorted afterwards, those with a face that is said to be made neutral by a partly filled plane, or with a warning of a field, did no better than predicting no change, and those with a gap of over 6 eV were about 1.2 eV off. The work and the dipole are unchecked. About a fifth of the library was added after this comparison: most of its magnets, ordered alloys and semimetals, every crystal of over 24 atoms, and those with Pr, Nd or a noble gas.", "properties": {"valence offset": {"bar": "missed, with a mean error in a change of 0.92 eV, against a bar of 0.35 and 1.76 for predicting no change", "least_change_taken_as_resolved": "0.95 eV"}, "conduction offset": {"bar": "missed, with a mean error in a change of 0.70 eV, against a bar of 0.35 and 1.42 for predicting no change", "least_change_taken_as_resolved": "0.95 eV"}}}, "known_limit": "Our DFT code often warns that a k-mesh, which is shifted off Γ, lacks the crystal's symmetry. For 107 bulk crystals with that warning, the HSE06 gaps were within 0.1 eV of VASP's. Its effect on the slabs is untested.", "warnings": ["Nothing tests how far the two crystals would react in time, or whether this interface could be grown. Other faces, endings or oxygen contents can give very different values."], "caution": "Some of these results are doubtful; see the notes after them.", "substrate": {"formula": "K2HgO2", "space_group": "I4/mmm", "lattice_lengths_A": [3.856, 3.856, 13.988], "face": "(110)", "cells_in_the_ending": 1, "outer_planes_before_relaxing": "K₂HgO₂, K₂HgO₂ at 2.7 Å", "on_the_relaxed_bare_face": "each element's outermost atom lies at a depth of 0.0 Å for K, 0.0 Å for Hg and 0.0 Å for O", "hse06_gap_eV": 3.29, "r2scan_rvv10_gap_without_spin_orbit_coupling_eV": 2.36, "spin_orbit_coupling_included": true, "bare_ionisation_energy_eV": 5.09, "bare_electron_affinity_eV": 1.8}, "film": {"formula": "Ca3V2O8", "space_group": "C2/m", "lattice_lengths_A": [9.512, 5.483, 7.035], "face": "(100)", "cells_in_the_ending": 1, "outer_planes_before_relaxing": "O, CaO at 0.4 Å, V at 1.2 Å, CaO₂ at 1.9 Å (the cut goes through a plane of O₂, and leaves it partly filled, with O)", "on_the_relaxed_bare_face": "each element's outermost atom lies at a depth of 0.0 Å for O, 0.9 Å for Ca and 1.2 Å for V", "note": "The lattice lengths are the unstrained crystal's, and the bare levels the strained film's.", "hse06_gap_eV": 5.0, "r2scan_rvv10_gap_without_spin_orbit_coupling_eV": 3.83, "spin_orbit_coupling_included": false, "bare_ionisation_energy_eV": 7.9, "bare_electron_affinity_eV": 2.89}, "fit": "2 cells of Ca₃V₂O₈(100) on 2 of K₂HgO₂(110), with [010] along [1-10], in 76.3 Å² and 200 atoms; the film is strained by −0.5% and −0.6% in the plane and +0.8% along its normal", "values": {"valence_offset_eV": -1.84, "conduction_offset_eV": -0.13, "work_of_separation_J_per_m2": 0.82, "shortest_distance_across_A": 2.26, "interface_dipole_eV": 0.97, "alignment": "between types I and II, as the two conduction edges are nearly level"}, "standard_errors": {}, "definitions": {"valence_offset_eV": "The film's valence edge less the substrate's.", "conduction_offset_eV": "The film's conduction edge less the substrate's.", "work_of_separation_J_per_m2": "The energy to part the interface into two relaxed slabs, with the film still strained.", "shortest_distance_across_A": "The shortest distance between an atom of the substrate and one of the film.", "interface_dipole_eV": "How far joining raises the film's levels against the substrate's, from where a common vacuum level puts them."}, "search": ["the learned potential PET-MAD, with D3's dispersion, relaxed 32 placings, and has a work of separation of 0.87 J/m² for this one", "K₂HgO₂ ends, before relaxing and in one cell of its face, in K₂HgO₂, K₂HgO₂ at 2.7 Å", "Ca₃V₂O₈ ends, before relaxing and in one cell of its face, in O, CaO at 0.4 Å, V at 1.2 Å, CaO₂ at 1.9 Å (the cut goes through a plane of O₂, and leaves it partly filled, with O)"], "other_endings": [], "bonding": "shortest distance across 2.26 Å (Ca–O, the film's atom first); contacts within 1.17 times their covalent radii and 0.7 Å of both atoms' shortest: Ca–O 2.6 per nm² at 2.26 Å, O–K 5.2 per nm² at 2.68–2.69 Å", "structure": {"cell_A": [[5.453, 0.0, 0.0], [0.0, 13.988, 0.0], [0.0, 0.0, 53.76]], "symbols": "K K Hg O O K K Hg O O K K Hg O O K K Hg O O K K Hg O O K K Hg O O K K Hg O O K K Hg O O K K Hg O O K K Hg O O K K Hg O O K K Hg O O K K Hg O O K K Hg O O O Ca O V O O Ca O O V O Ca O O Ca O V O O Ca O O V O Ca O O Ca O V O O Ca O O V O Ca O O Ca O V O O Ca O O V O Ca O O Ca O V O O Ca O O V O Ca O O Ca O V O O Ca O O V O Ca O O Ca O V O O Ca O O V O Ca O O Ca O V O O Ca O O V O Ca O O Ca O V O O Ca O O V O Ca O O Ca O V O O Ca O O V O Ca O", "substrate_atoms": 70, "positions_from_the_learned_potential_A": [[0.0, 4.57, 7.05], [2.73, 2.41, 7.05], [0.0, 13.99, 7.08], [5.45, 1.97, 7.09], [2.73, 5.02, 7.09], [2.73, 4.6, 9.81], [5.45, 2.39, 9.81], [2.73, 0.0, 9.77], [2.72, 1.97, 9.77], [0.0, 5.02, 9.77], [0.0, 4.62, 12.53], [2.73, 2.38, 12.53], [0.0, 0.0, 12.53], [0.0, 1.99, 12.53], [2.73, 5.01, 12.53], [2.73, 4.62, 15.26], [0.0, 2.38, 15.26], [2.73, 0.0, 15.26], [2.73, 1.99, 15.26], [5.45, 5.01, 15.26], [0.0, 4.62, 17.98], [2.73, 2.38, 17.98], [0.0, 0.0, 17.98], [0.0, 1.99, 17.98], [2.73, 5.01, 17.98], [2.67, 4.56, 20.64], [5.3, 2.37, 20.79], [2.68, 13.93, 20.76], [2.56, 1.92, 20.79], [5.39, 4.97, 20.68], [5.3, 4.74, 23.56], [2.27, 2.54, 23.49], [5.31, 0.01, 23.41], [4.93, 1.93, 23.87], [2.57, 5.08, 23.15], [2.73, 11.57, 7.05], [0.0, 9.41, 7.05], [2.73, 6.99, 7.08], [2.72, 8.96, 7.09], [0.0, 12.01, 7.09], [0.0, 11.6, 9.81], [2.73, 9.39, 9.81], [0.0, 6.99, 9.77], [5.45, 8.97, 9.77], [2.73, 12.01, 9.77], [2.73, 11.61, 12.53], [5.45, 9.37, 12.53], [2.73, 6.99, 12.53], [2.73, 8.98, 12.53], [5.45, 12.0, 12.53], [5.45, 11.61, 15.26], [2.73, 9.37, 15.26], [5.45, 6.99, 15.26], [0.0, 8.98, 15.26], [2.73, 12.0, 15.26], [2.73, 11.61, 17.98], [5.45, 9.37, 17.98], [2.73, 6.99, 17.98], [2.73, 8.98, 17.98], [5.45, 12.0, 17.98], [0.06, 11.56, 20.64], [2.88, 9.37, 20.79], [0.05, 6.94, 20.76], [0.16, 8.91, 20.79], [2.79, 11.96, 20.68], [2.87, 11.74, 23.56], [0.44, 9.54, 23.48], [2.85, 7.0, 23.41], [3.23, 8.93, 23.86], [0.15, 12.08, 23.15], [0.71, 7.93, 46.71], [4.14, 7.2, 45.99], [0.6, 10.56, 45.96], [1.17, 9.05, 45.54], [2.75, 5.63, 44.92], [5.32, 5.97, 44.47], [4.29, 10.76, 44.44], [0.18, 8.71, 44.14], [2.91, 8.94, 45.16], [1.43, 5.65, 43.83], [1.32, 11.21, 42.96], [4.15, 7.38, 42.79], [1.75, 6.89, 42.68], [3.91, 9.66, 42.35], [1.42, 9.16, 42.01], [4.15, 5.39, 41.83], [4.08, 10.86, 41.14], [0.03, 7.8, 40.47], [2.68, 7.8, 40.47], [1.36, 5.76, 40.32], [2.68, 10.72, 40.16], [0.03, 10.72, 40.16], [4.08, 7.65, 39.49], [4.08, 6.17, 38.71], [1.35, 9.44, 38.65], [4.08, 8.87, 38.29], [1.36, 11.75, 38.05], [4.08, 11.18, 37.69], [1.35, 7.46, 37.62], [1.36, 5.97, 36.84], [2.76, 9.9, 36.18], [5.41, 9.9, 36.18], [4.08, 7.86, 36.02], [5.41, 5.82, 35.87], [2.76, 5.82, 35.87], [1.36, 9.76, 35.2], [1.36, 8.27, 34.42], [4.08, 11.54, 34.35], [1.36, 10.97, 33.99], [4.08, 6.86, 33.76], [1.36, 6.29, 33.4], [4.08, 9.56, 33.33], [4.08, 8.07, 32.55], [0.03, 12.0, 31.88], [2.68, 12.0, 31.88], [1.36, 9.97, 31.73], [2.68, 7.93, 31.58], [0.03, 7.93, 31.58], [4.1, 11.89, 30.92], [4.11, 10.42, 30.13], [1.41, 6.58, 30.04], [3.86, 6.12, 29.71], [1.17, 8.91, 29.51], [4.3, 8.39, 29.24], [1.55, 11.57, 28.99], [1.42, 10.04, 28.24], [2.71, 6.53, 26.71], [0.04, 7.01, 27.75], [4.05, 11.84, 27.69], [0.05, 9.97, 27.23], [2.94, 9.56, 27.6], [0.99, 6.45, 26.41], [0.4, 4.89, 26.14], [3.98, 8.39, 25.96], [0.47, 7.4, 25.1], [0.71, 0.94, 46.71], [4.14, 0.21, 45.99], [0.6, 3.57, 45.96], [1.17, 2.06, 45.54], [2.75, 12.63, 44.92], [5.32, 12.96, 44.47], [4.29, 3.77, 44.44], [0.18, 1.71, 44.14], [2.91, 1.95, 45.16], [1.43, 12.65, 43.83], [1.32, 4.21, 42.96], [4.15, 0.38, 42.79], [1.75, 13.88, 42.68], [3.91, 2.66, 42.35], [1.42, 2.16, 42.01], [4.15, 12.38, 41.83], [4.08, 3.87, 41.14], [0.03, 0.8, 40.47], [2.68, 0.8, 40.47], [1.36, 12.75, 40.32], [2.68, 3.72, 40.16], [0.03, 3.72, 40.16], [4.08, 0.66, 39.49], [4.08, 13.17, 38.71], [1.35, 2.44, 38.65], [4.08, 1.88, 38.29], [1.36, 4.76, 38.05], [4.08, 4.19, 37.69], [1.35, 0.46, 37.62], [1.36, 12.96, 36.84], [2.76, 2.91, 36.18], [5.41, 2.91, 36.18], [4.08, 0.87, 36.02], [5.41, 12.82, 35.87], [2.76, 12.82, 35.87], [1.36, 2.76, 35.2], [1.36, 1.28, 34.42], [4.08, 4.54, 34.35], [1.36, 3.98, 33.99], [4.08, 13.85, 33.76], [1.36, 13.28, 33.4], [4.08, 2.57, 33.33], [4.08, 1.08, 32.55], [0.03, 5.01, 31.88], [2.68, 5.01, 31.88], [1.36, 2.97, 31.73], [2.68, 0.93, 31.58], [0.03, 0.93, 31.58], [4.07, 4.9, 30.92], [4.05, 3.42, 30.14], [1.3, 13.57, 30.04], [4.3, 13.12, 29.71], [1.54, 1.92, 29.51], [3.87, 1.4, 29.24], [1.16, 4.57, 28.99], [1.29, 3.05, 28.24], [2.68, 0.01, 27.74], [0.01, 13.52, 26.71], [4.11, 4.85, 27.69], [5.23, 2.57, 27.6], [2.66, 2.97, 27.22], [1.72, 13.43, 26.41], [2.31, 11.88, 26.14], [4.18, 1.4, 25.97], [2.24, 0.4, 25.09]], "relaxed_positions_A": [[0.0, 4.57, 7.05], [2.73, 2.41, 7.05], [0.0, 13.99, 7.08], [5.45, 1.97, 7.09], [2.73, 5.02, 7.09], [2.73, 4.6, 9.81], [5.45, 2.39, 9.81], [2.73, 0.0, 9.77], [2.72, 1.97, 9.77], [0.0, 5.02, 9.77], [0.0, 4.62, 12.53], [2.73, 2.38, 12.53], [0.0, 0.0, 12.53], [0.0, 1.99, 12.53], [2.73, 5.01, 12.53], [2.73, 4.62, 15.26], [0.0, 2.38, 15.26], [2.73, 0.0, 15.26], [2.73, 1.99, 15.26], [5.45, 5.01, 15.26], [0.0, 4.62, 17.98], [2.73, 2.38, 17.98], [0.0, 0.0, 17.98], [0.0, 1.99, 17.98], [2.73, 5.01, 17.98], [2.68, 4.57, 20.63], [5.3, 2.35, 20.74], [2.67, 13.91, 20.75], [2.56, 1.9, 20.77], [5.4, 4.95, 20.7], [5.33, 4.72, 23.53], [2.28, 2.51, 23.4], [5.3, -0.0, 23.41], [4.94, 1.93, 23.85], [2.59, 5.07, 23.17], [2.73, 11.57, 7.05], [0.0, 9.41, 7.05], [2.73, 6.99, 7.08], [2.72, 8.96, 7.09], [0.0, 12.01, 7.09], [0.0, 11.6, 9.81], [2.73, 9.39, 9.81], [0.0, 6.99, 9.77], [5.45, 8.97, 9.77], [2.73, 12.01, 9.77], [2.73, 11.61, 12.53], [5.45, 9.37, 12.53], [2.73, 6.99, 12.53], [2.73, 8.98, 12.53], [5.45, 12.0, 12.53], [5.45, 11.61, 15.26], [2.73, 9.37, 15.26], [5.45, 6.99, 15.26], [0.0, 8.98, 15.26], [2.73, 12.0, 15.26], [2.73, 11.61, 17.98], [5.45, 9.37, 17.98], [2.73, 6.99, 17.98], [2.73, 8.98, 17.98], [5.45, 12.0, 17.98], [0.05, 11.56, 20.63], [2.88, 9.34, 20.74], [0.05, 6.92, 20.75], [0.16, 8.89, 20.77], [2.78, 11.95, 20.7], [2.84, 11.72, 23.53], [0.44, 9.51, 23.41], [2.87, 6.99, 23.41], [3.23, 8.92, 23.84], [0.12, 12.07, 23.17], [0.71, 7.94, 46.7], [4.14, 7.22, 45.97], [0.6, 10.57, 45.95], [1.17, 9.06, 45.53], [2.75, 5.64, 44.91], [5.32, 5.98, 44.46], [4.29, 10.77, 44.43], [0.18, 8.72, 44.13], [2.91, 8.95, 45.15], [1.43, 5.67, 43.82], [1.32, 11.22, 42.94], [4.15, 7.39, 42.78], [1.75, 6.9, 42.67], [3.91, 9.67, 42.34], [1.42, 9.17, 42.0], [4.15, 5.4, 41.82], [4.08, 10.87, 41.13], [0.03, 7.81, 40.46], [2.68, 7.81, 40.46], [1.36, 5.77, 40.31], [2.68, 10.73, 40.15], [0.03, 10.73, 40.15], [4.08, 7.66, 39.48], [4.08, 6.18, 38.7], [1.35, 9.45, 38.63], [4.08, 8.88, 38.28], [1.36, 11.76, 38.04], [4.08, 11.19, 37.68], [1.35, 7.47, 37.61], [1.36, 5.98, 36.83], [2.76, 9.91, 36.17], [5.41, 9.91, 36.17], [4.08, 7.87, 36.01], [5.41, 5.83, 35.86], [2.76, 5.84, 35.86], [1.36, 9.77, 35.19], [1.36, 8.29, 34.41], [4.08, 11.55, 34.34], [1.36, 10.98, 33.98], [4.08, 6.87, 33.75], [1.36, 6.3, 33.39], [4.08, 9.57, 33.32], [4.08, 8.08, 32.54], [0.03, 12.01, 31.87], [2.68, 12.02, 31.87], [1.36, 9.98, 31.72], [2.68, 7.94, 31.56], [0.03, 7.94, 31.57], [4.1, 11.9, 30.9], [4.13, 10.42, 30.14], [1.41, 6.6, 30.01], [3.85, 6.13, 29.69], [1.18, 8.92, 29.5], [4.3, 8.41, 29.19], [1.58, 11.57, 29.01], [1.43, 10.06, 28.24], [2.73, 6.56, 26.71], [0.07, 7.01, 27.76], [4.04, 11.87, 27.67], [0.05, 9.99, 27.24], [2.94, 9.57, 27.59], [1.0, 6.47, 26.41], [0.42, 4.91, 26.14], [3.98, 8.43, 25.92], [0.48, 7.43, 25.11], [0.71, 0.95, 46.7], [4.14, 0.22, 45.97], [0.6, 3.58, 45.95], [1.17, 2.07, 45.53], [2.75, 12.64, 44.91], [5.32, 12.98, 44.46], [4.29, 3.78, 44.43], [0.18, 1.72, 44.13], [2.91, 1.96, 45.15], [1.43, 12.66, 43.82], [1.32, 4.22, 42.94], [4.15, 0.39, 42.78], [1.75, 13.89, 42.67], [3.91, 2.67, 42.34], [1.42, 2.17, 42.0], [4.15, 12.39, 41.82], [4.08, 3.88, 41.13], [0.03, 0.81, 40.46], [2.68, 0.82, 40.46], [1.36, 12.77, 40.31], [2.68, 3.73, 40.15], [0.03, 3.73, 40.15], [4.08, 0.67, 39.48], [4.08, 13.18, 38.7], [1.35, 2.45, 38.63], [4.08, 1.89, 38.28], [1.36, 4.77, 38.04], [4.08, 4.2, 37.68], [1.35, 0.47, 37.61], [1.36, 12.98, 36.83], [2.76, 2.92, 36.17], [5.41, 2.92, 36.17], [4.08, 0.88, 36.01], [5.41, 12.83, 35.86], [2.76, 12.83, 35.86], [1.36, 2.77, 35.19], [1.36, 1.29, 34.41], [4.08, 4.55, 34.34], [1.36, 3.99, 33.98], [4.08, 13.86, 33.75], [1.36, 13.3, 33.39], [4.08, 2.58, 33.32], [4.08, 1.09, 32.54], [0.03, 5.02, 31.87], [2.68, 5.02, 31.87], [1.36, 2.98, 31.72], [2.68, 0.94, 31.56], [0.03, 0.94, 31.57], [4.06, 4.91, 30.9], [4.04, 3.42, 30.14], [1.3, 13.59, 30.01], [4.31, 13.12, 29.69], [1.53, 1.93, 29.5], [3.86, 1.42, 29.19], [1.13, 4.57, 29.01], [1.28, 3.06, 28.24], [2.65, 0.02, 27.76], [-0.01, 13.55, 26.71], [4.13, 4.88, 27.67], [5.22, 2.57, 27.59], [2.67, 3.0, 27.24], [1.71, 13.46, 26.4], [2.3, 11.9, 26.14], [4.19, 1.43, 25.92], [2.23, 0.43, 25.11]], "largest_force_eV_per_A": 0.053}, "notes_on_the_results": {"warnings": ["Ca₃V₂O₈'s bare levels, and so the dipole, are those of its partly filled plane, and may be far from a real surface's. So may the line-up, where the crystals hardly bond.", "The joined cell has rearranged, moving an atom of O in Ca₃V₂O₈ by 1.2 Å, and another search could end elsewhere."]}, "run_times": ["structure search with the learned potential PET-MAD and D3 (200 atoms): 547 s on 16 vCPUs (AMD EPYC).", "r²SCAN+rVV10 potentials and edges of a bulk crystal in our DFT code, 2 runs (5 to 13 atoms): 6 to 7 s each on 16 vCPUs (AMD EPYC).", "HSE06 band edges of a bulk crystal in our DFT code, 2 runs (5 to 13 atoms): 10 s each on 16 vCPUs (AMD EPYC).", "r²SCAN+rVV10 relaxation of a slab in our DFT code, 3 runs (70 to 200 atoms): 116 to 974 s each on 16 vCPUs (AMD EPYC, Intel Xeon).", "r²SCAN+rVV10 single point of a slab in our DFT code, 3 runs (70 to 200 atoms): 60 to 243 s each on 16 vCPUs (AMD EPYC)."]}